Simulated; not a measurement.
{"formula": "LaPt2Au3", "space_group": "Imm2", "property": "orbital make-up of the electronic states", "method": {"name": "r²SCAN, with Löwdin's projections of the states", "program": "our DFT code", "known_error": "In our tests on 61 crystals, our DFT code and VASP agreed within 0.05 eV on a centre and 1 point on a share nine times in ten, but another choice of orbitals often changes a share by 10 to 60% of itself, and typically moves a centre by 0.1 eV, or by 0.3 for an early metal's d and 0.7 for a metal's p."}, "notes": ["Our DFT code projects the states on free atoms' orbitals, made orthogonal by Löwdin's method, and our own script averages over energy, so counts and shares are approximate.", "A shell's centre is the mean energy of the middle 80% of its filled states, over all its element's atoms, and its marks are the means around their 10% and 90% points. Its count includes its share of the bonds, so a formally empty shell has one too.", "Energies are from the Fermi level, and states are counted down to −12 eV, or −17 for La 5d. A shell may have gaps between its marks, so its centre is a mean and needn't be a level. Weight in a distant band can pull a mark far out, and the centre too.", "Densities of states are of both spins, and are converged to about 5%, except beside narrow peaks and in dips. Those at the Fermi level are averaged over about 0.1 eV, so beside a steep edge they take in its tail.", "The d shell of La is wide enough to take in part of the neighbours' states, so its weight in the filled states and at the Fermi level can be too high.", "The f shell of La is empty in the free atom, so its count is mixed in from other states, and its weight in the filled states and at the Fermi level depends much on the projection.", "These states are calculated without spin–orbit coupling, which would split Au 5d and Pt 5d."], "caution": "Some of these results are doubtful; see the notes after them.", "structure": {"cell": {"a": 5.465, "b": 5.537, "c": 7.702}, "sites": [["La", "2a", 0, 0, 0], ["Pt", "4d", 0, 0.2493, 0.3681], ["Au", "2b", 0, 0.5, 0.7447], ["Au", "4c", 0.2486, 0, 0.6168]], "relaxed_in": "r²SCAN", "starting_structure": "a guess, made by putting other elements into another crystal's structure, and relaxing or resizing it with learned potentials"}, "values": {"filled_shells": {"La 5d": {"electrons_per_atom": 2.2, "centre_eV": -3.5, "lower_mark_eV": -6.3, "upper_mark_eV": -1.0}, "La 4f": {"electrons_per_atom": 0.2, "centre_eV": -2.57, "lower_mark_eV": -5.4, "upper_mark_eV": -0.6}, "Pt 5d": {"electrons_per_atom": 9.1, "centre_eV": -2.87, "lower_mark_eV": -5.5, "upper_mark_eV": -1.3}, "Au 5d": {"electrons_per_atom": 9.6, "centre_eV": -4.52, "lower_mark_eV": -6.2, "upper_mark_eV": -2.5}}, "states_at_the_fermi_level_per_eV_per_atom": 0.18, "mean_states_per_eV_per_atom_in_ranges_from_the_fermi_level": {"−1.5 to 0 eV": 0.53, "−0.3 to 0 eV": 0.19, "0 to 0.3 eV": 0.17, "0 to 1.5 eV": 0.37}, "shares_at_the_fermi_level_percent": {"Pt 5d": 34, "Au 5d": 13, "La 5d": 10, "La 4f": 3, "the rest": 40}, "states_at_the_fermi_level_per_eV_per_atom_of_its_element": {"La 5d": 0.11, "La 4f": 0.032, "Pt 5d": 0.18, "Au 5d": 0.044}}, "ground_state": {"method": "r²SCAN", "program": "our DFT code", "energy_above_hull_meV_per_atom": 0, "magnetic_order": "none"}, "notes_on_the_results": {"notes": ["Within 1.5 eV of the Fermi level the density of states, per eV and atom and averaged over about 0.1 eV, is highest (0.95) at −1.15 eV. Within 1.5 eV of the Fermi level it is lowest (0.16) at +0.05 eV.", "The rest of the states lies in shells that aren't named, such as most elements' outer s, or in no orbital, as between the atoms. At the Fermi level it is so large that the named shells are a poor description. Most metals' empty p shells aren't projected on, so their neighbours' counts and shares take in part of that weight."]}, "run_times": {"this_property": ["Our DFT code, r²SCAN single point with density of states (6 atoms, 9×9×9 k-mesh, 17×17×17 k-mesh for the density of states): 58 s on 16 vCPUs (AMD EPYC)."]}}